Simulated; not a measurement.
{"material": "P4₂/mnm MnF₂(100) on Fm-3m BaTe(100)", "family": "junctions of semiconductors and insulators", "design": {"substrate": "BaTe", "film": "MnF2", "fit": 1}, "method": "One abrupt interface between two stoichiometric slabs in vacuum, at 0 K, with the film strained to the substrate. Indices are on the axes of each space group's standard setting. Each crystal was relaxed beforehand in r²SCAN+rVV10 in VASP. The learned potential PET-MAD ranked its faces and endings, and with D3 chose the arrangement, and but for magnetic metals and some other magnets set the film's thinning and inner displacements and each slab's far face, which DFT holds as they are. r²SCAN+rVV10 in our DFT code (PAW, 480 eV, dipole correction) relaxed up to 6 Å on each side of the interface, and the same atoms of each slab alone, for up to three pairs of endings. The values are those of the pair with the highest work of separation less the cost of its two cuts, which is the potential's less what the bare slabs gain in DFT. Band edges are those of the unstrained bulk crystals in HSE06, plus any spin–orbit shift from r²SCAN in VASP, lined up by the atoms' potentials in each slab's middle, and followed to the interface along any field there.", "check_against_measurements": {"summary": "The valence offsets were compared with published measurements on 103 pairs, whatever face was measured, and the conduction offsets on 40, many of them derived from measured gaps. They were 0.91 and 0.93 eV off (root mean square). Half of the valence offsets were within 0.38 eV, but 19 missed by over 1 eV, and the worst by 3.9 eV. Sorted afterwards, those with a face that is said to be made neutral by a partly filled plane, or with a warning of a field, did no better than predicting no change, and those with a gap of over 6 eV were about 1.2 eV off. The work and the dipole are unchecked. About a fifth of the library was added after this comparison: most of its magnets, ordered alloys and semimetals, every crystal of over 24 atoms, and those with Pr, Nd or a noble gas.", "properties": {"valence offset": {"bar": "missed, with a mean error in a change of 0.92 eV, against a bar of 0.35 and 1.76 for predicting no change", "least_change_taken_as_resolved": "0.95 eV"}, "conduction offset": {"bar": "missed, with a mean error in a change of 0.70 eV, against a bar of 0.35 and 1.42 for predicting no change", "least_change_taken_as_resolved": "0.95 eV"}}}, "known_limit": "Our DFT code often warns that a k-mesh, which is shifted off Γ, lacks the crystal's symmetry. For 107 bulk crystals with that warning, the HSE06 gaps were within 0.1 eV of VASP's. Its effect on the slabs is untested.", "warnings": ["HSE06 can miss a magnet's gap by over 1 eV. It makes those of iron(III)'s and chromium(III)'s oxides too wide, and those of manganese(II)'s compounds too narrow.", "Nothing tests how far the two crystals would react in time, or whether this interface could be grown. Other faces, endings or oxygen contents can give very different values."], "substrate": {"formula": "BaTe", "space_group": "Fm-3m", "lattice_lengths_A": [7.02, 7.02, 7.02], "face": "(100)", "cells_in_the_ending": 1, "outer_planes_before_relaxing": "BaTe, BaTe at 3.5 Å", "on_the_relaxed_bare_face": "each element's outermost atom lies at a depth of 0.0 Å for Te and 0.1 Å for Ba", "hse06_gap_eV": 2.04, "r2scan_rvv10_gap_without_spin_orbit_coupling_eV": 1.92, "spin_orbit_coupling_included": true, "bare_ionisation_energy_eV": 4.57, "bare_electron_affinity_eV": 2.53}, "film": {"formula": "MnF2", "space_group": "P4_2/mnm", "lattice_lengths_A": [4.835, 4.835, 3.29], "face": "(100)", "cells_in_the_ending": 1, "outer_planes_before_relaxing": "F, Mn at 0.9 Å, F at 1.9 Å, F at 2.4 Å", "on_the_relaxed_bare_face": "each element's outermost atom lies at a depth of 0.0 Å for F and 0.9 Å for Mn", "space_group_note": "The group is that without the spins. The cell was relaxed in a magnetic order of lower symmetry.", "note": "The lattice lengths are the unstrained crystal's, and the bare levels the strained film's.", "hse06_gap_eV": 4.82, "r2scan_rvv10_gap_without_spin_orbit_coupling_eV": 2.88, "spin_orbit_coupling_included": false, "bare_ionisation_energy_eV": 7.53, "bare_electron_affinity_eV": 2.71}, "fit": "3 cells of MnF₂(100) on 2 of BaTe(100), with [010] along [011], in 49.3 Å² and 96 atoms; the film is strained by +2.7% and +0.6% in the plane and −1.8% along its normal", "values": {"valence_offset_eV": -1.54, "conduction_offset_eV": 1.24, "work_of_separation_J_per_m2": 0.81, "shortest_distance_across_A": 2.51, "interface_dipole_eV": 1.42, "alignment": "straddling (type I), with the lower conduction edge in BaTe and the higher valence edge in BaTe"}, "standard_errors": {}, "definitions": {"valence_offset_eV": "The film's valence edge less the substrate's.", "conduction_offset_eV": "The film's conduction edge less the substrate's.", "work_of_separation_J_per_m2": "The energy to part the interface into two relaxed slabs, with the film still strained.", "shortest_distance_across_A": "The shortest distance between an atom of the substrate and one of the film.", "interface_dipole_eV": "How far joining raises the film's levels against the substrate's, from where a common vacuum level puts them."}, "search": ["the learned potential PET-MAD, with D3's dispersion, relaxed 32 placings, and has a work of separation of 0.90 J/m² for this one", "BaTe ends, before relaxing and in one cell of its face, in BaTe, BaTe at 3.5 Å", "MnF₂ ends, before relaxing and in one cell of its face, in F, Mn at 0.9 Å, F at 1.9 Å, F at 2.4 Å", "the potential has no spin, and was given Zn in place of Mn", "in the search, magnetic MnF₂ kept its bulk's structure throughout"], "other_endings": [], "bonding": "shortest distance across 2.51 Å (F–Ba, the film's atom first); contacts within 1.17 times their covalent radii and 0.7 Å of both atoms' shortest: F–Ba 6.1 per nm² at 2.51–2.64 Å, Mn–Te 4.1 per nm² at 2.92–2.94 Å", "magnetism": ["bulk MnF₂ is antiferromagnetic, with 4.6 µB on Mn, which came lowest from 7 collinear starts in VASP's r²SCAN before it was relaxed, by 15 meV for each magnetic atom; longer and non-collinear orders weren't tried, and the real crystal's may differ", "in our DFT code's spheres, which differ from VASP's, its magnetic atoms nearest the interface have 4.1 to 4.2 µB on Mn, against 4.1 µB on Mn at the bare face; inside the slab they have 4.2 µB on Mn", "MnF₂'s cells are counted as magnetic ones, and its slab's moments needn't cancel", "with spins started as in the bulk, the joined cell has 0.0 µB, and its parts 0.0"], "moments_of_the_structures_atoms_bohr_magnetons": [0.0, -0.0, 0.0, -0.0, 0.0, 0.0, 0.0, 0.0, 0.0, 0.0, 0.0, 0.01, 0.0, -0.0, 0.0, -0.0, 0.0, -0.0, 0.0, 0.0, 0.0, 0.0, 0.0, 0.01, -0.07, -4.19, -0.02, 0.02, 4.21, 0.03, -0.03, -4.21, -0.03, 0.03, 4.21, 0.03, -0.03, -4.21, -0.03, 0.03, 4.21, 0.03, -0.03, -4.24, -0.03, 0.02, 4.2, 0.06, -0.07, -4.19, -0.02, 0.02, 4.21, 0.03, -0.03, -4.21, -0.03, 0.03, 4.21, 0.03, -0.03, -4.21, -0.03, 0.03, 4.21, 0.03, -0.03, -4.18, -0.03, 0.03, 4.19, 0.07, -0.07, -4.19, -0.02, 0.02, 4.21, 0.03, -0.03, -4.21, -0.03, 0.03, 4.21, 0.03, -0.03, -4.21, -0.03, 0.03, 4.2, 0.03, -0.01, -4.18, -0.01, 0.03, 4.07, 0.07], "structure": {"cell_A": [[4.964, 0.0, 0.0], [0.0, 9.928, 0.0], [0.0, 0.0, 51.84]], "symbols": "Ba Te Ba Te Ba Te Ba Te Ba Te Ba Te Ba Te Ba Te Ba Te Ba Te Ba Te Ba Te F Mn F F Mn F F Mn F F Mn F F Mn F F Mn F F Mn F F Mn F F Mn F F Mn F F Mn F F Mn F F Mn F F Mn F F Mn F F Mn F F Mn F F Mn F F Mn F F Mn F F Mn F F Mn F F Mn F F Mn F", "substrate_atoms": 24, "positions_from_the_learned_potential_A": [[2.49, 2.49, 6.87], [0.0, 0.0, 6.79], [0.01, 0.01, 10.27], [2.49, 2.49, 10.3], [2.48, 2.48, 13.8], [0.0, 0.0, 13.8], [0.0, 0.0, 17.31], [2.48, 2.48, 17.31], [2.47, 2.46, 20.9], [4.95, 9.92, 20.81], [4.91, 9.9, 24.42], [2.5, 2.53, 24.42], [2.49, 7.45, 6.87], [0.0, 4.97, 6.79], [0.01, 4.97, 10.27], [2.49, 7.45, 10.3], [2.48, 7.45, 13.8], [0.0, 4.96, 13.8], [0.0, 4.96, 17.31], [2.48, 7.45, 17.31], [2.48, 7.45, 20.89], [4.96, 4.96, 20.69], [4.93, 4.95, 24.14], [2.51, 7.37, 24.38], [2.88, 3.19, 45.05], [3.85, 4.85, 44.11], [4.82, 3.19, 43.18], [2.34, 4.85, 42.67], [1.37, 3.19, 41.74], [0.39, 4.85, 40.81], [2.88, 3.19, 40.3], [3.85, 4.85, 39.37], [4.82, 3.19, 38.44], [2.34, 4.85, 37.92], [1.37, 3.19, 36.99], [0.39, 4.85, 36.06], [2.88, 3.19, 35.55], [3.85, 4.85, 34.62], [4.82, 3.19, 33.69], [2.34, 4.85, 33.17], [1.37, 3.19, 32.24], [0.39, 4.85, 31.31], [2.88, 3.19, 30.8], [3.85, 4.85, 29.87], [4.82, 3.19, 28.94], [2.34, 4.85, 28.43], [1.37, 3.19, 27.49], [0.39, 4.85, 26.56], [2.88, 6.5, 45.05], [3.85, 8.16, 44.11], [4.82, 6.5, 43.18], [2.34, 8.16, 42.67], [1.37, 6.5, 41.74], [0.39, 8.16, 40.81], [2.88, 6.5, 40.3], [3.85, 8.16, 39.37], [4.82, 6.5, 38.44], [2.34, 8.16, 37.92], [1.37, 6.5, 36.99], [0.39, 8.16, 36.06], [2.88, 6.5, 35.55], [3.85, 8.16, 34.62], [4.82, 6.5, 33.69], [2.34, 8.16, 33.17], [1.37, 6.5, 32.24], [0.39, 8.16, 31.31], [2.88, 6.5, 30.8], [3.85, 8.16, 29.87], [4.82, 6.5, 28.94], [2.34, 8.16, 28.43], [1.37, 6.5, 27.49], [0.39, 8.16, 26.56], [2.88, 9.81, 45.05], [3.85, 1.54, 44.11], [4.82, 9.81, 43.18], [2.34, 1.54, 42.67], [1.37, 9.81, 41.74], [0.39, 1.54, 40.81], [2.88, 9.81, 40.3], [3.85, 1.54, 39.37], [4.82, 9.81, 38.44], [2.34, 1.54, 37.92], [1.37, 9.81, 36.99], [0.39, 1.54, 36.06], [2.88, 9.81, 35.55], [3.85, 1.54, 34.62], [4.82, 9.81, 33.69], [2.34, 1.54, 33.17], [1.37, 9.81, 32.24], [0.39, 1.54, 31.31], [2.88, 9.81, 30.8], [3.85, 1.54, 29.87], [4.82, 9.81, 28.94], [2.34, 1.54, 28.43], [1.37, 9.81, 27.49], [0.39, 1.54, 26.56]], "relaxed_positions_A": [[2.49, 2.49, 6.87], [0.0, 0.0, 6.79], [0.01, 0.01, 10.27], [2.49, 2.49, 10.3], [2.48, 2.48, 13.8], [0.0, 0.0, 13.8], [0.0, 0.0, 17.31], [2.48, 2.48, 17.31], [2.39, 2.43, 20.84], [4.87, 9.9, 20.91], [4.8, 9.87, 24.6], [2.34, 2.49, 24.39], [2.49, 7.45, 6.87], [0.0, 4.97, 6.79], [0.01, 4.97, 10.27], [2.49, 7.45, 10.3], [2.48, 7.45, 13.8], [0.0, 4.96, 13.8], [0.0, 4.96, 17.31], [2.48, 7.45, 17.31], [2.39, 7.44, 20.84], [4.88, 4.94, 20.73], [4.76, 4.91, 24.14], [2.34, 7.32, 24.39], [3.0, 3.23, 44.78], [3.98, 4.89, 43.85], [4.95, 3.23, 42.92], [2.47, 4.89, 42.41], [1.5, 3.23, 41.48], [0.52, 4.89, 40.55], [3.0, 3.23, 40.04], [3.98, 4.89, 39.1], [4.95, 3.23, 38.17], [2.47, 4.89, 37.66], [1.5, 3.23, 36.73], [0.52, 4.89, 35.8], [3.0, 3.23, 35.29], [3.98, 4.89, 34.36], [4.95, 3.23, 33.43], [2.47, 4.89, 32.91], [1.5, 3.23, 31.98], [0.49, 4.89, 31.07], [2.97, 3.29, 30.49], [4.03, 4.89, 29.48], [5.1, 3.21, 28.77], [2.6, 4.9, 27.92], [1.48, 3.17, 27.11], [0.4, 4.9, 26.57], [3.0, 6.54, 44.78], [3.98, 8.2, 43.85], [4.95, 6.54, 42.92], [2.47, 8.2, 42.41], [1.5, 6.54, 41.48], [0.52, 8.2, 40.55], [3.0, 6.54, 40.04], [3.98, 8.2, 39.1], [4.95, 6.54, 38.17], [2.47, 8.2, 37.66], [1.5, 6.54, 36.73], [0.52, 8.2, 35.8], [3.0, 6.54, 35.29], [3.98, 8.2, 34.36], [4.95, 6.54, 33.43], [2.47, 8.2, 32.91], [1.5, 6.54, 31.98], [0.45, 8.18, 31.18], [2.97, 6.49, 30.49], [4.0, 8.14, 29.69], [5.1, 6.58, 28.77], [2.64, 8.14, 28.1], [1.48, 6.62, 27.11], [0.39, 8.47, 26.78], [3.0, 9.85, 44.78], [3.98, 1.58, 43.85], [4.95, 9.85, 42.92], [2.47, 1.58, 42.41], [1.5, 9.85, 41.48], [0.52, 1.58, 40.55], [3.0, 9.85, 40.04], [3.98, 1.58, 39.1], [4.95, 9.85, 38.17], [2.47, 1.58, 37.66], [1.5, 9.85, 36.73], [0.52, 1.58, 35.8], [3.0, 9.85, 35.29], [3.98, 1.58, 34.36], [4.95, 9.85, 33.43], [2.47, 1.58, 32.91], [1.5, 9.85, 31.98], [0.45, 1.6, 31.18], [2.81, 9.86, 30.37], [4.0, 1.65, 29.69], [5.06, 9.86, 29.14], [2.64, 1.65, 28.1], [1.56, 9.86, 27.76], [0.39, 1.33, 26.78]], "largest_force_eV_per_A": 0.075}, "run_times": ["structure search with the learned potential PET-MAD and D3 (96 atoms): 72 s on 16 vCPUs (Intel Xeon).", "r²SCAN+rVV10 potentials and edges of a bulk crystal in our DFT code, 2 runs (2 to 6 atoms): 6 to 9 s each on 16 vCPUs (AMD EPYC).", "HSE06 band edges of a bulk crystal in our DFT code, 2 runs (2 to 6 atoms): 9 to 20 s each on 16 vCPUs (AMD EPYC, Intel Xeon).", "r²SCAN+rVV10 relaxation of a slab in our DFT code, 3 runs (24 to 96 atoms): 32 to 916 s each on 16 vCPUs (AMD EPYC).", "r²SCAN+rVV10 single point of a slab in our DFT code, 3 runs (24 to 96 atoms): 9 to 136 s each on 16 vCPUs (AMD EPYC, Intel Xeon)."]}